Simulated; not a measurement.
{"material": "amorphous Al₃₉Si₃₆Sr₂₅ oxide", "family": "silicate, aluminate and oxynitride glasses", "design": {"Al": 39, "Mg": 0, "Sr": 25, "La": 0, "Y": 0, "Sc": 0, "Ta": 0, "Ti": 0, "nitrogen": 0}, "nominal_atomic_percent": {"Al": 15.26, "Si": 14.09, "Sr": 9.79, "O": 60.86}, "method": "One small cell of this glass, which a learned potential quenched from the melt. r²SCAN in the DFT code relaxed the atoms without spin, in a cell whose volume the potential had set, and HSE06 was run on the result. A gap lies between a cell's highest filled and lowest empty levels at Γ, so tail and defect states count. The formation energy is from the elements' crystals and O₂ and N₂ molecules, with no correction. The quench is many orders of magnitude faster than any real melt's, and the glass has no hydrogen or pores, so a deposited film may be denser or lighter. This composition may crystallise or unmix when it is really melted.", "check_against_measurements": "None of these values has been checked against measurements.", "atoms_in_the_cell": {"Al": 12, "O": 48, "Si": 11, "Sr": 8}, "shows_crystalline_order": false, "formation_energy_ev_per_atom": -3.148, "r2scan_gap_ev": 4.205, "hse06_gap_ev": 5.229, "relaxation": {"converged": true, "steps": 7, "energy_change_ev": -0.073, "largest_force_left_ev_per_angstrom": 0.045}, "structure_from_the_learned_potential": {"cubic_cell_side_angstrom": 10.403, "positions_angstrom": {"Al": [[6.607, 6.497, 7.211], [6.133, 5.761, 2.397], [10.25, 10.316, 4.939], [8.788, 2.13, 1.618], [0.167, 8.153, 9.924], [5.084, 7.684, 4.889], [4.787, 8.608, 2.061], [2.195, 6.931, 1.507], [3.015, 9.782, 4.363], [1.842, 7.125, 4.504], [6.379, 0.364, 7.9], [10.378, 2.745, 3.93]], "O": [[3.249, 2.622, 1.782], [7.248, 6.323, 1.169], [0.527, 9.822, 10.294], [7.132, 0.27, 9.484], [7.571, 9.972, 6.909], [0.867, 7.715, 5.81], [5.311, 7.205, 3.117], [6.523, 4.796, 7.002], [8.952, 9.113, 4.703], [1.351, 10.121, 4.026], [9.547, 1.41, 4.586], [6.638, 3.987, 9.795], [0.025, 2.465, 2.16], [6.363, 8.899, 4.816], [5.131, 7.132, 6.553], [8.879, 7.812, 10.363], [2.485, 5.199, 1.862], [2.481, 9.175, 7.509], [3.619, 7.867, 0.99], [0.232, 10.126, 6.671], [5.788, 1.25, 1.19], [1.572, 2.89, 4.535], [8.287, 0.428, 1.451], [3.067, 3.645, 6.553], [9.394, 4.171, 4.464], [7.089, 3.005, 5.265], [6.692, 6.92, 8.957], [0.223, 7.876, 8.195], [0.674, 3.302, 7.92], [9.003, 2.81, 10.351], [4.742, 10.119, 8.08], [6.282, 9.096, 1.204], [8.335, 3.223, 7.817], [4.023, 9.967, 2.932], [2.839, 3.826, 9.21], [7.7, 2.925, 2.752], [3.344, 8.071, 4.746], [3.82, 4.006, 3.986], [1.31, 7.46, 2.903], [6.034, 2.042, 7.456], [5.04, 4.554, 1.785], [3.678, 0.347, 5.681], [7.066, 5.265, 3.779], [2.701, 1.447, 7.977], [1.868, 5.473, 5.087], [7.938, 7.328, 6.381], [8.82, 5.339, 9.473], [1.154, 6.827, 0.119]], "Si": [[3.577, 4.098, 2.329], [7.838, 6.593, 10.079], [0.938, 8.723, 7.049], [6.835, 0.164, 0.685], [8.12, 3.81, 9.387], [3.394, 0.15, 7.259], [7.712, 8.84, 5.74], [6.925, 3.264, 6.885], [2.28, 3.087, 7.894], [7.835, 3.89, 4.065], [2.561, 4.019, 5.057]], "Sr": [[4.769, 2.745, 10.07], [9.735, 0.924, 8.622], [8.479, 8.391, 2.362], [5.35, 1.71, 3.495], [10.078, 5.495, 6.639], [4.206, 7.772, 8.92], [1.732, 0.572, 1.702], [0.859, 4.315, 0.132]]}}, "structure_relaxed_by_dft": {"cubic_cell_side_angstrom": 10.403, "positions_angstrom": {"Al": [[6.645, 6.497, 7.22], [6.121, 5.748, 2.392], [10.274, 10.326, 4.973], [8.774, 2.135, 1.619], [0.158, 8.179, 9.943], [5.106, 7.665, 4.892], [4.767, 8.61, 2.045], [2.205, 6.937, 1.511], [3.012, 9.78, 4.367], [1.886, 7.123, 4.523], [6.371, 0.373, 7.887], [10.366, 2.723, 3.967]], "O": [[3.227, 2.63, 1.76], [7.245, 6.315, 1.171], [0.503, 9.848, 10.3], [7.103, 0.31, 9.48], [7.555, 9.976, 6.888], [0.882, 7.714, 5.813], [5.282, 7.196, 3.097], [6.621, 4.799, 7.011], [8.992, 9.109, 4.717], [1.352, 10.144, 4.028], [9.542, 1.418, 4.683], [6.628, 3.966, 9.807], [10.402, 2.431, 2.196], [6.43, 8.824, 4.782], [5.165, 7.107, 6.555], [8.873, 7.803, 10.374], [2.484, 5.203, 1.85], [2.492, 9.162, 7.532], [3.617, 7.874, 0.95], [0.255, 10.109, 6.706], [5.74, 1.266, 1.169], [1.569, 2.904, 4.515], [8.237, 0.444, 1.452], [3.092, 3.614, 6.532], [9.384, 4.17, 4.453], [7.103, 2.997, 5.266], [6.687, 6.918, 8.965], [0.258, 7.839, 8.22], [0.678, 3.303, 7.832], [9.021, 2.823, 10.359], [4.737, 10.124, 8.074], [6.254, 9.121, 1.195], [8.326, 3.147, 7.853], [4.012, 9.969, 2.927], [2.811, 3.837, 9.177], [7.683, 2.938, 2.748], [3.376, 8.083, 4.771], [3.826, 4.016, 3.964], [1.376, 7.474, 2.925], [6.012, 2.052, 7.442], [5.037, 4.536, 1.778], [3.644, 0.357, 5.688], [7.038, 5.265, 3.797], [2.69, 1.449, 7.992], [1.901, 5.469, 5.1], [7.983, 7.33, 6.414], [8.806, 5.324, 9.461], [1.126, 6.844, 0.156]], "Si": [[3.568, 4.101, 2.306], [7.835, 6.588, 10.084], [0.954, 8.7, 7.075], [6.796, 0.191, 0.675], [8.108, 3.793, 9.396], [3.379, 0.155, 7.265], [7.753, 8.828, 5.745], [6.948, 3.249, 6.886], [2.273, 3.092, 7.86], [7.828, 3.891, 4.064], [2.58, 4.004, 5.044]], "Sr": [[4.746, 2.744, 10.022], [9.737, 0.972, 8.578], [8.407, 8.41, 2.393], [5.341, 1.736, 3.45], [10.081, 5.508, 6.622], [4.219, 7.748, 8.903], [1.72, 0.595, 1.706], [0.85, 4.349, 0.123]]}}, "run_times": ["a learned potential's quench at 7 K/ps in LAMMPS, 4 melts to a run, 4 runs (396 to 401 atoms): 3,255 to 3,828 s each on 4 vCPUs (AMD EPYC).", "a learned potential's quench of 6 small cells in LAMMPS (79 atoms): 223 s on 4 vCPUs (AMD EPYC).", "r²SCAN relaxation, 6 runs (77 to 79 atoms): 26 to 61 s each on 16 vCPUs (AMD EPYC, Intel Xeon).", "r²SCAN single point, 6 runs (77 to 79 atoms): 9 to 26 s each on 16 vCPUs (Intel Xeon).", "HSE06 single point, 6 runs (77 to 79 atoms): 13 to 35 s each on 16 vCPUs (AMD EPYC, Intel Xeon)."]}